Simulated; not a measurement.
{"formula": "Ba5BiP2", "space_group": "I4/mcm", "property": "a calculation that gave no result", "of": {"calculation": "magnetocrystalline anisotropy", "settings": {"functional": "r2SCAN", "self-consistent": false}}, "method": {"name": "magnetocrystalline anisotropy, for the crystal as relaxed in r²SCAN+rVV10", "program": "dft"}, "caution": "The crystal's structure or ground state is in some doubt; see the notes after the results.", "structure": {"cell": {"a": 8.902, "c": 15.401}, "sites": [["Ba", "4c", 0, 0, 0], ["Ba", "16l", 0.1506, 0.6506, 0.1313], ["Bi", "4a", 0, 0, 0.25], ["P", "8h", 0.3428, 0.8428, 0]], "relaxed_in": "r²SCAN+rVV10", "starting_structure": "a guess, made by putting other elements into another crystal's structure, and relaxing or resizing it with learned potentials"}, "ground_state": {"method": "r²SCAN+rVV10", "program": "dft", "energy_above_hull_meV_per_atom": 0, "magnetic_order": "ferromagnetic", "kind_of_order_is_decided_in_this_method": false}, "notes_on_the_results": {"notes": ["The anisotropy is not settled, since the spins' response to spin–orbit coupling could not be solved.", "The remaining notes are on the crystal's structure and ground state.", "The magnetic order is undecided, since a rougher run with opposed spins, which are slight within the atomic spheres, ended near or below parallel spins and wasn't followed up. DFT often gives a metal weak moments that the real one lacks, so this one's may not be real.", "The ground state's bands, in r²SCAN+rVV10, touch or overlap only slightly, and that functional can close a real gap."]}, "run_times": {"this_calculation": ["r²SCAN single point with force-theorem magnetic anisotropy, stopped by an error (16 atoms, 75 k-points, spin-polarised): 69 s on 16 vCPUs (AMD EPYC)."]}}